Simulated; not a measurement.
{"material": "amorphous Si₈₀Y₁₅Ti₅ oxynitride with 38% N", "family": "silicate, aluminate and oxynitride glasses", "design": {"Al": 0, "Mg": 0, "Sr": 0, "La": 0, "Y": 15, "Sc": 0, "Ta": 0, "Ti": 5, "nitrogen": 38}, "nominal_atomic_percent": {"Si": 30.56, "Y": 5.73, "Ti": 1.91, "O": 38.31, "N": 23.48}, "method": "One small cell of this glass, which a learned potential quenched from the melt. r²SCAN in the DFT code relaxed the atoms without spin, in a cell whose volume the potential had set, and HSE06 was run on the result. A gap lies between a cell's highest filled and lowest empty levels at Γ, so tail and defect states count. The formation energy is from the elements' crystals and O₂ and N₂ molecules, with no correction. The quench is many orders of magnitude faster than any real melt's, and the glass has no hydrogen or pores, so a deposited film may be denser or lighter. This composition may crystallise, unmix or lose nitrogen when it is really melted.", "check_against_measurements": "None of these values has been checked against measurements.", "atoms_in_the_cell": {"N": 19, "O": 31, "Si": 25, "Ti": 1, "Y": 5}, "shows_crystalline_order": false, "formation_energy_ev_per_atom": -2.276, "r2scan_gap_ev": 2.153, "hse06_gap_ev": 3.405, "relaxation": {"converged": true, "steps": 6, "energy_change_ev": -0.148, "largest_force_left_ev_per_angstrom": 0.05}, "structure_from_the_learned_potential": {"cubic_cell_side_angstrom": 10.144, "positions_angstrom": {"N": [[0.3, 5.072, 5.105], [2.466, 4.892, 7.044], [7.996, 4.97, 5.342], [4.476, 5.144, 1.347], [5.409, 4.283, 4.159], [5.694, 8.402, 8.566], [9.643, 1.39, 7.745], [0.924, 8.968, 5.767], [9.127, 3.188, 0.626], [4.536, 3.113, 6.503], [8.189, 8.048, 9.292], [9.373, 2.208, 4.921], [0.401, 9.281, 0.092], [7.906, 1.545, 2.635], [3.501, 8.404, 7.117], [1.664, 4.203, 1.14], [5.956, 7.613, 1.016], [2.495, 6.774, 5.063], [6.543, 6.228, 3.216]], "O": [[3.6, 7.115, 9.746], [1.164, 7.324, 7.702], [0.255, 3.803, 8.539], [2.729, 4.051, 4.526], [1.235, 1.692, 10.006], [3.391, 7.249, 2.255], [3.438, 3.984, 9.233], [8.639, 7.553, 1.77], [6.03, 2.378, 8.691], [0.203, 6.576, 0.333], [7.065, 10.007, 0.602], [2.581, 0.374, 1.772], [1.251, 8.028, 3.17], [7.377, 2.423, 6.599], [6.973, 9.064, 3.111], [3.853, 1.902, 3.904], [6.704, 3.85, 1.694], [3.863, 2.563, 1.356], [9.269, 7.352, 4.338], [9.679, 9.904, 3.587], [8.785, 7.046, 6.874], [5.251, 0.615, 2.24], [5.468, 0.63, 6.559], [0.477, 1.982, 2.463], [8.982, 4.103, 3.05], [3.107, 9.662, 9.539], [6.14, 6.685, 5.991], [8.284, 9.987, 6.17], [2.238, 2.215, 7.653], [7.175, 5.336, 8.564], [3.819, 8.933, 4.202]], "Si": [[5.698, 4.828, 2.526], [3.815, 1.304, 2.373], [0.773, 2.271, 8.357], [3.935, 8.456, 8.71], [5.794, 2.063, 7.143], [4.153, 3.265, 4.786], [8.67, 1.393, 6.326], [6.456, 5.541, 4.833], [6.81, 0.292, 2.17], [7.062, 7.596, 2.357], [4.397, 6.835, 1.04], [1.829, 10.14, 0.333], [3.344, 3.954, 0.769], [2.847, 7.789, 3.691], [9.484, 7.979, 0.327], [3.251, 3.532, 7.594], [2.027, 5.175, 5.476], [0.592, 2.843, 1.054], [6.683, 8.637, 9.932], [0.2, 8.651, 4.321], [9.192, 3.896, 4.702], [8.114, 3.122, 1.945], [9.174, 6.225, 5.54], [2.072, 7.895, 6.432], [9.453, 1.322, 3.416]], "Ti": [[7.133, 6.915, 7.885]], "Y": [[5.266, 8.889, 5.801], [7.982, 3.333, 8.809], [1.554, 5.606, 8.98], [0.315, 5.905, 2.391], [9.729, 9.096, 7.676]]}}, "structure_relaxed_by_dft": {"cubic_cell_side_angstrom": 10.144, "positions_angstrom": {"N": [[0.306, 5.064, 5.143], [2.472, 4.885, 7.063], [7.995, 4.964, 5.33], [4.479, 5.146, 1.348], [5.411, 4.275, 4.159], [5.677, 8.435, 8.561], [9.652, 1.403, 7.757], [0.938, 8.973, 5.757], [9.11, 3.19, 0.621], [4.549, 3.104, 6.509], [8.182, 8.05, 9.285], [9.376, 2.205, 4.917], [0.401, 9.27, 0.137], [7.919, 1.54, 2.63], [3.481, 8.404, 7.125], [1.664, 4.199, 1.141], [5.937, 7.632, 1.018], [2.511, 6.771, 5.07], [6.53, 6.227, 3.215]], "O": [[3.59, 7.127, 9.753], [1.146, 7.302, 7.682], [0.274, 3.809, 8.551], [2.746, 4.055, 4.536], [1.228, 1.697, 10.009], [3.376, 7.239, 2.255], [3.428, 3.972, 9.242], [8.614, 7.538, 1.759], [6.06, 2.388, 8.704], [0.192, 6.584, 0.333], [7.086, 10.005, 0.596], [2.591, 0.375, 1.79], [1.238, 8.005, 3.162], [7.398, 2.42, 6.615], [6.979, 9.062, 3.102], [3.868, 1.905, 3.908], [6.704, 3.837, 1.706], [3.88, 2.561, 1.361], [9.279, 7.337, 4.346], [9.681, 9.894, 3.573], [8.766, 7.044, 6.877], [5.265, 0.613, 2.233], [5.493, 0.629, 6.581], [0.477, 1.98, 2.452], [9.006, 4.096, 3.048], [3.077, 9.668, 9.538], [6.13, 6.682, 5.992], [8.31, 9.993, 6.158], [2.257, 2.21, 7.671], [7.112, 5.363, 8.523], [3.778, 8.959, 4.177]], "Si": [[5.694, 4.823, 2.528], [3.83, 1.306, 2.382], [0.789, 2.288, 8.347], [3.927, 8.475, 8.712], [5.813, 2.06, 7.152], [4.157, 3.26, 4.802], [8.686, 1.397, 6.336], [6.446, 5.539, 4.839], [6.825, 0.284, 2.16], [7.038, 7.597, 2.35], [4.389, 6.843, 1.036], [1.821, 10.135, 0.358], [3.352, 3.944, 0.766], [2.837, 7.785, 3.691], [9.468, 7.989, 0.326], [3.263, 3.526, 7.599], [2.049, 5.176, 5.491], [0.581, 2.84, 1.035], [6.673, 8.644, 9.908], [0.204, 8.646, 4.325], [9.21, 3.897, 4.706], [8.118, 3.119, 1.949], [9.169, 6.215, 5.551], [2.064, 7.882, 6.427], [9.465, 1.314, 3.416]], "Ti": [[7.107, 6.914, 7.855]], "Y": [[5.201, 8.901, 5.806], [8.002, 3.337, 8.786], [1.577, 5.615, 8.975], [0.317, 5.903, 2.348], [9.735, 9.122, 7.65]]}}, "run_times": ["a learned potential's quench at 7 K/ps in LAMMPS, 4 melts to a run, 4 runs (398 to 403 atoms): 3,973 to 6,467 s each on 4 vCPUs (AMD EPYC).", "a learned potential's quench of 6 small cells in LAMMPS (81 atoms): 376 s on 4 vCPUs (AMD EPYC).", "r²SCAN relaxation, 6 runs (76 to 81 atoms): 21 to 62 s each on 16 vCPUs (AMD EPYC, Intel Xeon).", "r²SCAN single point, 6 runs (76 to 81 atoms): 6 to 11 s each on 16 vCPUs (AMD EPYC, Intel Xeon).", "HSE06 single point, 6 runs (76 to 81 atoms): 12 to 38 s each on 16 vCPUs (AMD EPYC, Intel Xeon)."]}